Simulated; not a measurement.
{"material": "I4₁md TaP(001) on P4/nmm BiOF(001)", "family": "metals on semiconductors and insulators", "design": {"substrate": "BiOF", "film": "TaP", "fit": 1}, "method": "One abrupt interface between two stoichiometric slabs in vacuum, at 0 K, with the film strained to the substrate. The bulk runs that line the slabs up are on that build too, but HSE06's edges are from an earlier one, and keep the places that they have there against the middle of r²SCAN+rVV10's gap. Indices are on the axes of each space group's standard setting. Each crystal was relaxed beforehand in r²SCAN+rVV10 in VASP. The learned potential PET-MAD ranked its faces and endings, and with D3 chose the arrangement, and but for magnetic metals and some other magnets set the film's thinning and inner displacements and each slab's far face, which DFT holds as they are. On earlier builds of our DFT code (PAW, 480 eV, dipole correction), r²SCAN+rVV10 first relaxed up to 6 Å on each side of the interface, and the same atoms of each slab alone, for up to three pairs of endings. The reported pair is the one that then had the highest work of separation less the cost of its two cuts, which is the potential's less what the bare slabs gain in DFT. The (001) of TaP is cut with its metal outermost. Wherever its bare slab's outer plane isn't yet wholly of P, the method starts that slab again with its outer bilayer slid and turned over, so that each Ta lies over an atom of P in the next bilayer, and each P over one of Ta. The film is then joined to the substrate again. PET-MAD, with D3, tries 48 placings of the two relaxed slabs as rigid bodies, and r²SCAN+rVV10 relaxes the best. That cell ends within 0.05 J/m² of the first, so the first is reported. In the reported joined cell, TaP's outer plane is still wholly of Ta. The other bare slab is the search's own, and may not be its lowest. Band edges are those of the unstrained bulk crystals in HSE06, plus any spin–orbit shift, lined up by the atoms' potentials in each slab's middle, and followed to the interface along any field there. The spin–orbit shifts of BiOF are HSE06's own, on that build. They're how far the whole zone's edges move, against the mean potential, when the coupling is turned on.", "check_against_measurements": {"summary": "The barriers were compared with published measurements on 249 pairs, whatever face was measured and with a pair's two barriers related by its measured gap, and were 0.45 eV off for electrons and 0.53 for holes (root mean square), with the largest misses on wide gaps. Their differences between two substrates under one metal beat predicting none, though for electrons only narrowly without the gaps of over 5 eV, but those between two metals on one substrate didn't: they were 0.44 eV off against 0.38, though 70% of those measured at 0.2 eV or more had the right sign. The works were compared with those of 62 pairs, mostly from liquid drops on ceramics or glass and then raised by 28% (the median by which the solid metals' calculated surface energies exceed their liquids' measured surface tensions), and were 0.76 J/m² too high on average, most of all on nitrides, SiC and diamond, and their differences were worse than predicting none (1.04 against 0.54 J/m²). The dipole is unchecked. Where two metals' barriers were calculated to differ by 0.65 eV or more, the measured difference was typically a third of that, so a ranking of metals is the calculation's, and may not hold in real contacts. The 25 electron barriers that were calculated at 0.6 eV or less, with 1.5 eV or more for holes, were 0.5 eV too low on average. About a fifth of the library was added after this comparison: most of its magnets, ordered alloys and semimetals, every crystal of over 24 atoms, and those with Pr, Nd or a noble gas. Eleven electron barriers with those metals, seven of them Cr's, were then 0.77 eV off, or 0.43 without Cr on BN, which was 2.2 eV too low. Three more were stopped unfinished.", "properties": {"electron barrier": {"bar": "missed, with an error in a change of substrate of 0.63 eV, against a bar of 0.40 and 1.31 for predicting no change", "least_change_taken_as_resolved": "0.65 eV"}, "hole barrier": {"bar": "missed, with an error in a change of substrate of 0.80 eV, against a bar of 0.40 and 1.71 for predicting no change", "least_change_taken_as_resolved": "0.8 eV"}}, "failed": {"a barrier's change between two metals on one substrate": "an error of 0.44 eV, against a bar of 0.40 and 0.38 for predicting no change", "work of separation": "an error in a change of 1.04 J/m², against a bar of 0.45 and 0.54 for predicting no change"}}, "known_limit": "Against measurements of liquid metals on crystals with a gap, this method's works of separation did worse than predicting no change. They are those of ideal, clean faces, and can be many times the measured ones, above all on diamond, SiC and nitrides.", "warnings": ["Nothing tests how far the two crystals would react in time, or whether this interface could be grown. Other faces, endings or oxygen contents can give very different values."], "caution": "Some of these results are doubtful; see the notes after them.", "substrate": {"formula": "BiOF", "space_group": "P4/nmm", "lattice_lengths_A": [3.729, 3.729, 6.179], "face": "(001)", "cells_in_the_ending": 1, "outer_planes_before_relaxing": "F, Bi at 0.8 Å, O₂ at 2.1 Å", "on_the_relaxed_bare_face": null, "hse06_gap_eV": 4.09, "r2scan_rvv10_gap_without_spin_orbit_coupling_eV": 3.78, "spin_orbit_coupling_included": true, "bare_ionisation_energy_eV": 7.43, "bare_electron_affinity_eV": 3.35}, "film": {"formula": "TaP", "space_group": "I4_1md", "lattice_lengths_A": [3.318, 3.318, 11.35], "face": "(001)", "cells_in_the_ending": 1, "outer_planes_before_relaxing": "Ta, P at 0.9 Å, Ta at 2.8 Å", "on_the_relaxed_bare_face": "each element's outermost atom lies at a depth of 0.0 Å for P and 0.9 Å for Ta", "note": "The lattice lengths are the unstrained crystal's, and the bare levels the strained film's.", "bare_work_function_eV": 4.43}, "fit": "5 cells of TaP(001) on 4 of BiOF(001), with [120] along [100], in 55.6 Å² and 122 atoms; the film is strained by +0.5% and +0.5% in the plane and −0.3% along its normal", "values": {"electron_barrier_eV": null, "hole_barrier_eV": null, "work_of_separation_J_per_m2": 0.42, "shortest_distance_across_A": null, "interface_dipole_eV": null}, "standard_errors": {}, "definitions": {"electron_barrier_eV": "The substrate's conduction edge less the Fermi level.", "hole_barrier_eV": "The Fermi level less the substrate's valence edge.", "work_of_separation_J_per_m2": "The energy to part the interface into two relaxed slabs, with the film still strained.", "shortest_distance_across_A": "The shortest distance between an atom of the substrate and one of the film.", "interface_dipole_eV": "How far joining raises the film's levels against the substrate's, from where a common vacuum level puts them."}, "search": ["the learned potential PET-MAD, with D3's dispersion, relaxed 32 placings, and has a work of separation of 1.65 J/m² for this one, against its own bare slabs", "BiOF ends, before relaxing and in one cell of its face, in F, Bi at 0.8 Å, O₂ at 2.1 Å", "TaP ends, before relaxing and in one cell of its face, in Ta, P at 0.9 Å, Ta at 2.8 Å"], "other_endings": [], "bonding": null, "structure": {"cell_A": [[7.458, 0.0, 0.0], [0.0, 7.458, 0.0], [0.0, 0.0, 44.8]], "symbols": "F Bi O O Bi F F Bi O O Bi F F Bi O O Bi F F Bi O O Bi F F Bi O O Bi F F Bi O O Bi F F Bi O O Bi F F Bi O O Bi F F Bi O O Bi F F Bi O O Bi F F Bi O O Bi F F Bi O O Bi F P Ta P Ta P Ta P Ta P Ta P Ta P Ta P Ta P Ta P Ta P Ta P Ta P Ta P Ta P Ta P Ta P Ta P Ta P Ta P Ta P Ta P Ta P Ta P Ta P Ta", "substrate_atoms": 72, "positions_from_the_learned_potential_A": [[2.0, 0.17, 6.95], [7.36, 1.75, 7.77], [7.44, 7.44, 9.08], [1.84, 1.85, 9.08], [1.82, 7.4, 10.37], [0.05, 1.94, 11.24], [1.86, 0.0, 13.12], [0.0, 1.86, 13.97], [0.0, 0.0, 15.27], [1.86, 1.86, 15.27], [1.86, 0.0, 16.57], [0.0, 1.86, 17.42], [1.74, 0.25, 19.38], [0.11, 1.86, 20.1], [7.42, 0.01, 21.55], [1.91, 1.86, 21.49], [1.87, 7.4, 22.7], [0.69, 1.75, 23.87], [2.0, 3.9, 6.95], [7.36, 5.47, 7.77], [7.44, 3.71, 9.08], [1.84, 5.58, 9.08], [1.82, 3.67, 10.37], [0.05, 5.67, 11.24], [1.86, 3.73, 13.12], [0.0, 5.59, 13.97], [0.0, 3.73, 15.27], [1.86, 5.59, 15.27], [1.86, 3.73, 16.57], [0.0, 5.59, 17.42], [1.72, 3.43, 19.36], [7.36, 5.6, 20.17], [7.43, 3.69, 21.47], [1.84, 5.59, 21.34], [1.84, 3.78, 22.68], [0.0, 5.27, 23.72], [5.73, 0.17, 6.95], [3.63, 1.75, 7.77], [3.71, 7.44, 9.08], [5.57, 1.85, 9.08], [5.55, 7.4, 10.37], [3.78, 1.94, 11.24], [5.59, 0.0, 13.12], [3.73, 1.86, 13.97], [3.73, 0.0, 15.27], [5.59, 1.86, 15.27], [5.59, 0.0, 16.57], [3.73, 1.86, 17.42], [5.56, 7.31, 19.4], [3.76, 1.85, 20.2], [3.73, 7.45, 21.48], [5.53, 1.85, 21.67], [5.63, 0.05, 22.91], [3.32, 2.37, 24.15], [5.73, 3.9, 6.95], [3.63, 5.47, 7.77], [3.71, 3.71, 9.08], [5.57, 5.58, 9.08], [5.55, 3.67, 10.37], [3.78, 5.67, 11.24], [5.59, 3.73, 13.12], [3.73, 5.59, 13.97], [3.73, 3.73, 15.27], [5.59, 5.59, 15.27], [5.59, 3.73, 16.57], [3.73, 5.59, 17.42], [5.59, 3.89, 19.4], [3.82, 5.62, 20.15], [3.73, 3.75, 21.47], [5.58, 5.62, 21.56], [5.56, 3.73, 22.79], [3.52, 5.65, 23.7], [2.45, 3.95, 37.85], [3.2, 6.19, 36.95], [3.95, 4.7, 35.01], [1.71, 5.45, 34.05], [3.2, 6.2, 32.18], [2.45, 3.96, 31.24], [1.7, 5.45, 29.36], [3.94, 4.71, 28.43], [2.43, 4.0, 26.55], [1.73, 1.78, 25.73], [3.95, 0.97, 37.85], [4.69, 3.21, 36.95], [5.44, 1.72, 35.01], [3.2, 2.46, 34.05], [4.69, 3.22, 32.18], [3.94, 0.98, 31.24], [3.2, 2.47, 29.37], [5.43, 1.73, 28.44], [3.9, 0.93, 26.6], [3.22, 6.19, 25.73], [6.93, 2.46, 37.85], [0.22, 4.7, 36.95], [0.96, 3.21, 35.01], [6.18, 3.96, 34.05], [0.21, 4.71, 32.18], [6.92, 2.47, 31.24], [6.18, 3.97, 29.36], [0.96, 3.21, 28.45], [6.94, 2.51, 26.53], [6.13, 0.26, 25.85], [0.96, 6.94, 37.85], [1.71, 1.72, 36.95], [2.46, 0.23, 35.01], [0.22, 0.97, 34.05], [1.7, 1.72, 32.18], [0.96, 6.95, 31.24], [0.2, 0.98, 29.36], [2.43, 0.23, 28.46], [0.98, 6.99, 26.48], [0.21, 4.76, 25.78], [5.44, 5.45, 37.85], [6.19, 0.23, 36.95], [6.93, 6.19, 35.01], [4.69, 6.94, 34.05], [6.18, 0.23, 32.18], [5.43, 5.45, 31.24], [4.68, 6.94, 29.36], [6.93, 6.2, 28.41], [5.42, 5.42, 26.49], [4.68, 3.13, 25.79]], "relaxed_positions_A": [[2.0, 0.17, 6.95], [7.36, 1.75, 7.77], [7.44, 7.44, 9.08], [1.84, 1.85, 9.08], [1.82, 7.4, 10.37], [0.05, 1.94, 11.24], [1.86, 0.0, 13.12], [0.0, 1.86, 13.97], [0.0, 0.0, 15.27], [1.86, 1.86, 15.27], [1.86, 0.0, 16.57], [0.0, 1.86, 17.42], [1.79, 0.07, 19.23], [0.0, 1.79, 20.16], [7.57, -0.0, 21.42], [1.87, 1.89, 21.59], [1.88, 7.4, 22.64], [1.39, 1.5, 24.89], [2.0, 3.9, 6.95], [7.36, 5.47, 7.77], [7.44, 3.71, 9.08], [1.84, 5.58, 9.08], [1.82, 3.67, 10.37], [0.05, 5.67, 11.24], [1.86, 3.73, 13.12], [0.0, 5.59, 13.97], [0.0, 3.73, 15.27], [1.86, 5.59, 15.27], [1.86, 3.73, 16.57], [0.0, 5.59, 17.42], [1.89, 3.6, 19.37], [7.36, 5.64, 20.18], [7.51, 3.68, 21.57], [1.86, 5.5, 21.57], [1.85, 3.71, 22.75], [-0.19, 4.28, 24.94], [5.73, 0.17, 6.95], [3.63, 1.75, 7.77], [3.71, 7.44, 9.08], [5.57, 1.85, 9.08], [5.55, 7.4, 10.37], [3.78, 1.94, 11.24], [5.59, 0.0, 13.12], [3.73, 1.86, 13.97], [3.73, 0.0, 15.27], [5.59, 1.86, 15.27], [5.59, 0.0, 16.57], [3.73, 1.86, 17.42], [5.65, 7.28, 19.33], [3.7, 1.81, 20.15], [3.59, 7.43, 21.34], [5.58, 2.01, 21.26], [5.41, 0.44, 24.21], [3.94, 2.92, 24.89], [5.73, 3.9, 6.95], [3.63, 5.47, 7.77], [3.71, 3.71, 9.08], [5.57, 5.58, 9.08], [5.55, 3.67, 10.37], [3.78, 5.67, 11.24], [5.59, 3.73, 13.12], [3.73, 5.59, 13.97], [3.73, 3.73, 15.27], [5.59, 5.59, 15.27], [5.59, 3.73, 16.57], [3.73, 5.59, 17.42], [5.58, 3.93, 19.21], [3.8, 5.59, 20.17], [3.66, 3.7, 21.57], [5.58, 5.47, 21.45], [5.59, 3.66, 22.61], [2.62, 5.61, 24.92], [3.46, 4.25, 38.67], [4.21, 6.49, 37.76], [4.95, 5.0, 35.83], [2.72, 5.74, 34.87], [4.2, 6.49, 33.0], [3.46, 4.26, 32.06], [2.72, 5.75, 30.18], [4.96, 5.0, 29.24], [3.45, 4.22, 27.39], [2.73, 2.04, 26.41], [4.95, 1.26, 38.67], [5.7, 3.5, 37.76], [6.45, 2.01, 35.83], [4.21, 2.76, 34.87], [5.7, 3.51, 33.0], [4.95, 1.27, 32.06], [4.2, 2.76, 30.18], [6.43, 2.02, 29.22], [4.97, 1.24, 27.33], [4.2, 6.41, 26.41], [7.94, 2.76, 38.67], [1.23, 4.99, 37.76], [1.97, 3.5, 35.83], [7.19, 4.25, 34.87], [1.22, 5.0, 33.0], [7.93, 2.76, 32.06], [7.18, 4.26, 30.18], [1.96, 3.51, 29.25], [7.94, 2.77, 27.36], [7.23, 0.52, 26.43], [1.97, 7.23, 38.67], [2.72, 2.01, 37.76], [3.46, 0.52, 35.83], [1.23, 1.27, 34.87], [2.71, 2.02, 33.0], [1.97, 7.24, 32.06], [1.22, 1.27, 30.17], [3.47, 0.54, 29.23], [1.99, 7.24, 27.35], [1.21, 5.02, 26.48], [6.45, 5.74, 38.67], [7.19, 0.52, 37.76], [7.94, 6.49, 35.83], [5.7, 7.23, 34.87], [7.19, 0.53, 33.0], [6.44, 5.75, 32.06], [5.7, 7.24, 30.18], [7.93, 6.49, 29.23], [6.43, 5.78, 27.35], [5.68, 3.53, 26.42]], "largest_force_eV_per_A": 0.066}, "notes_on_the_results": {"warnings": ["TaP has few states at its Fermi level, which its faces, strain or doping can therefore move, and it's calculated without spin–orbit coupling.", "The joined cell has rearranged, moving an atom of F in BiOF by 1.9 Å, and another search could end elsewhere.", "The crystals have begun to react or mix, and the values include that. These atoms have lost at least half of their shortest bonds to their own crystal, and are bonded to the other: 3 F of BiOF (from Bi to Ta) and 1 Bi of BiOF (from O to Ta).", "Alone, the slab of TaP has rearranged, moving an atom of Ta by 2.0 Å. Its bare levels are that slab's, and the work is measured against it.", "The new slab is one more start, and not a search of the face's reconstructions, and the second joined cell is one more placing. A lower joined cell would have a higher work, and could have another line-up and dipole. The comparison with measurements had each search's own bare slabs and joined cell, so it doesn't test a work that is found this way.", "The two joined cells are within 0.15 J/m² of each other, so either may form.", "The comparison with measurements had no search of the whole zone, and took every spin–orbit shift from r²SCAN, so it doesn't test how the edges of BiOF are found here."], "why_null": "Values of electron_barrier_eV, hole_barrier_eV, shortest_distance_across_A, interface_dipole_eV, bonding and on_the_relaxed_bare_face that aren't known to be sound are left out."}, "run_times": ["structure search with the learned potential PET-MAD and D3 (122 atoms): 353 s on 16 vCPUs (AMD EPYC).", "r²SCAN+rVV10 potentials and edges of a bulk crystal in our DFT code (6 atoms): 4 s on 16 vCPUs (AMD EPYC).", "HSE06 band edges of a bulk crystal in our DFT code (6 atoms): 6 s on 16 vCPUs (AMD EPYC).", "r²SCAN+rVV10 relaxation of a slab in our DFT code, 4 runs (50 to 122 atoms): 36 to 561 s each on 16 vCPUs (AMD EPYC, Intel Xeon).", "r²SCAN+rVV10 single point of a slab in our DFT code (122 atoms): 385 s on 60 vCPUs (AMD EPYC).", "r²SCAN+rVV10 single point of a slab in our DFT code, 2 runs (50 to 72 atoms): 113 to 151 s each on 16 vCPUs (AMD EPYC).", "r²SCAN+rVV10 single point of a slab in our DFT code, 2 runs (122 atoms): 412 to 476 s each on 60 vCPUs (AMD EPYC).", "r²SCAN+rVV10 single point of a slab in our DFT code (72 atoms): 86 s on 32 vCPUs (AMD EPYC).", "r²SCAN+rVV10 single point of a slab in our DFT code, 2 runs (50 atoms): 123 to 152 s each on 16 vCPUs (AMD EPYC).", "potentials and band edges of a bulk crystal in our DFT code, in r²SCAN+rVV10 (6 atoms): 4 s on 16 vCPUs (AMD EPYC).", "r²SCAN+rVV10 relaxation of a slab in our DFT code (50 atoms): 111 s on 8 vCPUs (AMD EPYC).", "search of a film's placings with the learned potential PET-MAD and D3 (122 atoms): 76 s on 16 vCPUs (AMD EPYC).", "r²SCAN+rVV10 relaxation of a slab in our DFT code (122 atoms): 523 s on 16 vCPUs (Intel Xeon).", "HSE06 band edges of BiOF, at listed points and over the zone, in our DFT code (6 atoms): 12 s on 16 vCPUs (AMD EPYC).", "HSE06 band edges of BiOF over the zone, without and with spin–orbit coupling, each started from r²SCAN, in our DFT code (6 atoms): 38 s on 16 vCPUs (Intel Xeon)."]}